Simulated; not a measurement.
{"film": "amorphous In–W oxide (In:W = 14:1)", "defect": "an oxygen vacancy", "series": "Oxygen vacancies in amorphous In–W oxide (In:W = 14:1), from site to site", "method": "Plane-wave PAW DFT in our DFT code, at the one k-point (¼, ¼, ¼) and at the film's own fixed lattice. r²SCAN found the structures, with the middle of a smooth cutoff at 330 eV in the searches and then at 540 eV. HSE06, DD-PBE0 and HISS are single points at those structures, at 510 eV. DD-PBE0 has 1/ε∞ = 0.24 of exact exchange, by the film's calculated ε∞, and HISS is a double range-separated hybrid. An even number of electrons was relaxed without spin, and then tested for a lower magnetic state in r²SCAN, but in the hybrids' single points only at saddles with a narrow gap, and where W has about a fifth or more of r²SCAN's highest filled level. \"HSE06, relaxed\" is no single point, but has each structure converged again in HSE06. At each charge DFT relaxed starting structures about the site, and for a full shell that stayed there a learned potential proposed more. The lowest form at the site was taken, which needn't be the lowest in the cell. Where hops were searched, it then settled, step by step, into any lower minimum that it reaches with its electrons kept, either over less than 0.2 eV or, if that minimum is no hop away, by a way no higher than its lowest hop. Values are for the settled form unless they say otherwise. No search was made for single electrons on one or two W ions, which r²SCAN may not hold. A vacancy lies at that O site of the perfect film which is left over when all O are matched to those by the least movement, so it can move while trapped electrons stay on some of the same metals. An ionised one often settles at another site, and its main level then includes that move. Annealing, which wasn't done, would let an ionised one find lower sites and the glass close up further about it, and so raise its levels. Where no other start held two electrons, some moved metals or an O by 1 to 3 Å to make room for them, and how fast such a form arises is unknown. A hop moves an O or H by over 1.5 Å to another site, or changes what an H is bonded to. It keeps any trapped electrons at every minimum and saddle on its way, and in r²SCAN has a barrier back of at least 0.15 eV. Its barrier is r²SCAN's highest saddle over the start, with no zero-point energy or correction for images. Where it has several, those within 0.1 eV of that one were tested too, and some lower ones, as where its prefactor is large. Its rate adds the waiting time over any of them that lengthens the wait by a quarter or more in some method. An untested one may still be the slowest. A rate is along that one way, and counts no time in any minimum but the start. A hop's end may fall further. A single hop may be undone, so these aren't the activation energies of diffusion. Climbing-image nudged elastic bands (NEBs) ran towards the likeliest neighbouring minima. A saddle was sought at each hump, and any that converged was relaxed down both sides, until saddles, or NEBs with no hump, joined the two ends, or a few rounds had run. The lowest hops found are given, with each sort of end in turn. Rates are from harmonic transition-state theory with quantum modes and no thermal expansion, times Skodje and Truhlar's tunnelling factor for a parabolic barrier. A prefactor is one saddle's rate divided by exp(−barrier/kT), so it includes the zero-point energy, which the barrier leaves out. Every method's rate has r²SCAN's prefactor, in which any other mode within 15 cm⁻¹ of zero counts as 15. The modes are the whole cell's, at the lower cutoff. Structures and charges are r²SCAN's. A metal counts as bonded to O and to H within 2.65 and 2.45 Å for In and 2.55 and 2.25 Å for W. A bond to O is broken or made if it passes that by 0.15 Å on both sides. Coordinates are in Å from the O, the vacant site, the H or the middle of two H.", "film's_making": "The film is modelled by 6 cubic and periodic cells of 156 atoms, with no surface and no hydrogen of their own. They're fully oxidised (In at +3, W at +6), so no cation dopes them, and they have no carriers. A learned potential cooled each from a melt, at 30 K/ps from 1,900 to 700 K, at no pressure. Its cations began mixed at random, and cells so small can't show whether they would separate. 1 more of this film's cells was dropped for beginning to crystallise. r²SCAN relaxed the cells to zero pressure, though a cube keeps a shear stress, mostly of 1 to 2 GPa, and aged them: it put a vacancy (neutral, and +2) or a proton at each O, or a hydride beside each metal atom, relaxed, undid that and relaxed again, and kept forms that were over 0.04 eV lower with no O–O or metal–metal bond. A wider search can still find lower ones. A sputtered or ALD film isn't made so, and its structure may differ.", "known_errors": "A random sample of defects was repeated, across some tens of amorphous oxides of In or Sn with various other cations. At the same structures, 55 r²SCAN barriers differed in VASP by 0.04 eV (root mean square; 5% of their mean). Against the RPA at the same structures, 227 barriers differed by 14% of their mean in r²SCAN, 8% in HSE06, 7% in DD-PBE0 and 18% in HISS (root mean squares). On average r²SCAN's were 7% lower, and HISS's 7% higher. The following tests are of the same methods in amorphous In–Ga–Zn oxides, and not in this film. At 34 sites r²SCAN's search was repeated with twice the effort and another seed. Of their 50 lowest barriers, 37 stayed within 0.05 eV. The rest moved by a median of 24%, and three several-fold, mostly as the defect began in another form. At the full cutoff and with opposite finite differences, 12 hops' r²SCAN prefactors moved by 0.08 of a decade (root mean square; 20%), but the harmonic approximation itself wasn't tested. Converged again in cells eight times as large, in r²SCAN at the lower cutoff, 61 barriers moved by 0.10 eV (root mean square; 12% of their mean), and most where the defect rearranges the film widely. Nine more had saddles whose filled level lay over r²SCAN's conduction edge or within 0.3 eV of it, and at least four of those ionised. Even with their electrons kept at the defect, the nine fell by 25% on average (17% in HSE06 at those structures), and two by over 75%. ", "lab_check": "Nothing that this method gives for defects in this film has been checked against measurements. Against six measured amorphous oxides with Sn or Mg, HSE06's gaps were on average 31% too narrow, and HISS's and DD-PBE0's 12 and 15% off (root mean squares). What follows is of the same method in oxides of In, Ga and Zn alone. We found no measured barrier or rate that is known to be this defect's, so these values are unchecked. Models of films' anneals and transistors' drift that were built on like calculations have missed their tests against measurements.", "cell": {"atoms": "In56 W4 O96", "side_Å": 12.72, "film's_density_g/cm³": 7.04}, "site": "cell 1, site 107 (W3), an O that was chosen at random, apart from its cell's others", "charges": [{"charge": "+2", "start": {"vacant_O_site_in_the_perfect_film,_which_isn't_the_chosen_one": {"its_metals_(and_how_many_O_each_has)": "W at 1.83 Å (6 O), In at 2.16 Å (5 O)", "Bader_charge_e": -1.12, "electron's_potential_energy_over_the_mean_at_O_eV": 0.35}}, "search": "12 relaxations at neighbouring places, 17 NEBs and 16 saddles", "hops": [{"hop": "the vacancy moves", "saddles_on_the_way": 1, "film's_change": {"furthest_move": "O by 2.49 Å", "move_over_0.5_Å": "4 O and 1 W", "bonds_broken": "3 In–O", "bonds_made": "2 In–O and 1 W–O"}, "saddle": {"its_unstable_mode_moves_most": "O", "moving_O's_metals": "W at 1.76 Å (5 O), In at 2.33 Å (5 O)", "atoms_within_3.5_Å_of_the_moving_O_xyz": "O 0.00 0.00 0.00; W -0.62 -1.51 0.67; In 0.98 2.10 -0.18; O 2.02 -0.88 -1.14; O -1.02 2.27 0.27; O -0.25 -2.49 -0.90; O 0.52 -1.77 1.97; O -2.17 -0.89 1.41; W 0.98 -1.52 -2.44; In -1.93 1.41 1.92; O -0.80 -1.11 -2.88; O 2.37 1.97 1.37; In 2.88 -1.66 0.68", "imaginary_wavenumber_cm⁻¹": 76}, "end": {"metals_about_the_emptied_site": "In2W"}, "end_over_the_start_eV": {"r²SCAN": 0.67, "HSE06": 0.52, "DD-PBE0": 0.54, "HISS": 0.42, "HSE06, relaxed": 0.6}, "barrier_eV": {"r²SCAN": 1.23, "HSE06": 1.06, "DD-PBE0": 1.07, "HISS": 0.9, "HSE06, relaxed": 1.13}, "barrier's_range_across_methods": {"eV": 0.33, "percent_of_their_mean": 31}, "zero-point_change_eV": 0.05, "rates": {"100 °C": {"prefactor_THz": 0.14, "log10_of_the_rate_per_second": {"r²SCAN": -5.5, "HSE06": -3.1, "DD-PBE0": -3.3, "HISS": -1.1, "HSE06, relaxed": -4.1}, "range_in_decades": 4.5}, "250 °C": {"prefactor_THz": 0.18, "log10_of_the_rate_per_second": {"r²SCAN": -0.6, "HSE06": 1.1, "DD-PBE0": 0.9, "HISS": 2.6, "HSE06, relaxed": 0.4}, "range_in_decades": 3.2}, "400 °C": {"prefactor_THz": 0.21, "log10_of_the_rate_per_second": {"r²SCAN": 2.1, "HSE06": 3.4, "DD-PBE0": 3.3, "HISS": 4.6, "HSE06, relaxed": 2.9}, "range_in_decades": 2.5}}}, {"hop": "the vacancy moves", "saddles_on_the_way": 2, "at_the_highest": "a rearrangement on the way", "film's_change": {"furthest_move": "O by 2.08 Å", "move_over_0.5_Å": "7 O and 1 W", "bonds_broken": "6 In–O and 1 W–O", "bonds_made": "3 In–O and 1 W–O"}, "saddle": {"its_unstable_mode_moves_most": "O", "moving_O's_metals": "In at 2.00 Å (4 O), In at 2.07 Å (6 O)", "atoms_within_3.5_Å_of_the_moving_O_xyz": "O 0.00 0.00 0.00; In -0.47 0.45 1.90; In 1.43 0.87 -1.21; O -0.61 1.37 -2.11; O 0.58 -2.35 1.02; W -0.28 -2.88 -0.44; O -0.50 2.60 1.47; In -1.11 2.80 -0.54; O 0.52 -2.35 -1.89; O 3.19 0.63 0.05; O 1.12 2.97 -0.73; O -2.45 0.28 2.29; O -2.07 -2.61 -0.70; O 1.08 0.20 3.25; O 2.25 -0.50 -2.62", "imaginary_wavenumber_cm⁻¹": 61}, "end": {"metals_about_the_emptied_site": "In3"}, "end_over_the_start_eV": {"r²SCAN": 1.14, "HSE06": 0.89, "DD-PBE0": 0.91, "HISS": 0.68, "HSE06, relaxed": 0.94}, "barrier_eV": {"r²SCAN": 1.35, "HSE06": 1.14, "DD-PBE0": 1.16, "HISS": 1.01, "HSE06, relaxed": 1.21}, "barrier's_range_across_methods": {"eV": 0.35, "percent_of_their_mean": 29}, "zero-point_change_eV": 0.06, "other_saddles_that_slow_it": [{"over_r²SCAN's_highest_eV": {"r²SCAN": -0.04, "HSE06": 0.0, "DD-PBE0": 0.0, "HISS": 0.02}, "imaginary_wavenumber_cm⁻¹": 124, "zero-point_change_eV": 0.06, "prefactor_THz": {"100 °C": 0.99, "250 °C": 1.4, "400 °C": 1.6}}], "rates": {"100 °C": {"prefactor_THz": 0.35, "log10_of_the_rate_per_second": {"r²SCAN": -6.8, "HSE06": -4.0, "DD-PBE0": -4.2, "HISS": -2.3, "HSE06, relaxed": -4.9}, "range_in_decades": 4.5}, "250 °C": {"prefactor_THz": 0.51, "log10_of_the_rate_per_second": {"r²SCAN": -1.4, "HSE06": 0.6, "DD-PBE0": 0.4, "HISS": 1.8, "HSE06, relaxed": -0.1}, "range_in_decades": 3.2}, "400 °C": {"prefactor_THz": 0.6, "log10_of_the_rate_per_second": {"r²SCAN": 1.6, "HSE06": 3.1, "DD-PBE0": 3.0, "HISS": 4.1, "HSE06, relaxed": 2.6}, "range_in_decades": 2.5}}, "notes": ["Its rates count the other saddle given too, while the barrier and the prefactor beside them are those of r²SCAN's highest alone. A height over it is from single points at both saddles, as the search left them, with spin tested only at a narrow gap. Relaxed HSE06 takes HSE06's."]}, {"hop": "the vacancy moves", "saddles_on_the_way": 1, "at_the_highest": "a rearrangement on the way", "film's_change": {"furthest_move": "O by 3.07 Å", "move_over_0.5_Å": "11 O and 1 W", "bonds_broken": "7 In–O and 2 W–O", "bonds_made": "5 In–O and 1 W–O"}, "saddle": {"its_unstable_mode_moves_most": "O", "moving_O's_metals": "In at 2.00 Å (5 O), W at 2.02 Å (6 O)", "atoms_within_3.5_Å_of_the_moving_O_xyz": "O 0.00 0.00 0.00; In -0.03 -0.95 -1.76; W 0.13 2.01 0.04; O -1.06 1.02 1.76; W -2.02 -0.78 1.37; O 1.60 1.83 1.08; O -1.77 1.93 -0.64; O -2.72 -0.47 -0.27; O -0.91 -2.09 1.73; O 0.89 2.32 -1.52; In 3.09 -0.57 -0.13; O 2.17 -1.38 -1.90; O -0.59 -2.88 -1.34; O 0.42 0.42 -3.33", "imaginary_wavenumber_cm⁻¹": 103}, "end": {"metals_about_the_emptied_site": "In3W"}, "end_over_the_start_eV": {"r²SCAN": 0.97, "HSE06": 0.92, "DD-PBE0": 0.93, "HISS": 0.96, "HSE06, relaxed": 1.0}, "barrier_eV": {"r²SCAN": 1.57, "HSE06": 1.5, "DD-PBE0": 1.51, "HISS": 1.51, "HSE06, relaxed": 1.58}, "barrier's_range_across_methods": {"eV": 0.07, "percent_of_their_mean": 5}, "zero-point_change_eV": 0.03, "rates": {"100 °C": {"prefactor_THz": 0.44, "log10_of_the_rate_per_second": {"r²SCAN": -9.6, "HSE06": -8.7, "DD-PBE0": -8.8, "HISS": -8.8, "HSE06, relaxed": -9.7}, "range_in_decades": 1.0}, "250 °C": {"prefactor_THz": 0.51, "log10_of_the_rate_per_second": {"r²SCAN": -3.5, "HSE06": -2.8, "DD-PBE0": -2.9, "HISS": -2.9, "HSE06, relaxed": -3.5}, "range_in_decades": 0.7}, "400 °C": {"prefactor_THz": 0.55, "log10_of_the_rate_per_second": {"r²SCAN": 0.0, "HSE06": 0.5, "DD-PBE0": 0.4, "HISS": 0.4, "HSE06, relaxed": -0.1}, "range_in_decades": 0.6}}}]}, {"charge": "0", "start": {"vacant_O_site_in_the_perfect_film": {"its_metals_(and_how_many_O_each_has)": "W at 1.86 Å (5 O), W at 2.28 Å (6 O), W at 2.34 Å (6 O)", "Bader_charge_e": -1.19, "electron's_potential_energy_over_the_mean_at_O_eV": -0.74}, "trapped_electrons": {"of_the_highest_filled_level": "W with 4 O has 22% (and gains 0.47 e), In with 5 O has 20% (and gains 0.61 e)", "closest_of_those_metals": "W–In at 2.84 Å, against 4.62 in the perfect film"}}, "search": "15 relaxations at neighbouring places, 13 NEBs and 16 saddles", "ionising": "It can give electrons to the conduction band. In r²SCAN the lowest such way found has its top 0.05 eV over the start. That is only an upper bound, and has no rate, since the band lies well over its true edge at this k-point.", "hops": "None with a converged saddle and its electrons trapped all the way was found within about 3.5 eV, which doesn't show that there is none.", "notes": ["The search went on past any minimum in which its electrons stayed on the same two metals, or in the same lone pair of a Sn, Sb or Ge, and counted that as its own site."]}], "note_on_the_runs": "A run of rough relaxations has up to four, with the time of all and the steps of the longest.", "run_times": ["rough r²SCAN relaxations of a search, in our DFT code, 7 runs (155 atoms): 449 to 1,009 s each on 4 vCPUs (AMD EPYC, Intel Xeon).", "rough r²SCAN bands, with their saddles and descents, in our DFT code, 19 runs (155 atoms): 254 to 3,146 s each on 4 vCPUs (AMD EPYC, Intel Xeon).", "rough r²SCAN bands, with their saddles and descents, in our DFT code, 4 runs (155 atoms): 1,243 to 1,715 s each on 8 vCPUs (AMD EPYC 9755).", "rough r²SCAN bands, with their saddles and descents, in our DFT code, 7 runs (155 atoms): 10 to 58 s each on one H100.", "r²SCAN saddle search and single point, in our DFT code, 4 runs (155 atoms): 513 to 936 s each on 8 vCPUs (AMD EPYC 9755).", "single points in HSE06, DD-PBE0, HISS, with the search for lower states, in our DFT code, 6 runs (155 atoms): 40 to 51 s each on one H100.", "HSE06 saddle search and single point, in our DFT code, 3 runs (155 atoms): 30 to 36 s each on one H100.", "r²SCAN relaxation and single point, in our DFT code, 3 runs (155 atoms): 389 to 505 s each on 8 vCPUs (AMD EPYC 9755).", "HSE06 relaxation and single point, in our DFT code, 3 runs (155 atoms): 22 to 28 s each on one H100.", "the whole cell's rough r²SCAN force constants, by finite differences, in our DFT code, 5 runs (155 atoms): 149 to 180 s each on one H100.", "single points in r²SCAN, HSE06, DD-PBE0, HISS, with the search for lower states, in our DFT code, 2 runs (155 atoms): 44 to 45 s each on one H100."]}